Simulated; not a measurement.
{"material": "P-3m1 La₂O₃(0001) on P6₃/mmc SrIn₂P₂(0001)", "family": "junctions of semiconductors and insulators", "design": {"substrate": "SrIn2P2", "film": "La2O3", "fit": 1}, "method": "One abrupt interface between two stoichiometric slabs in vacuum, at 0 K, with the film strained to the substrate. Indices are on the axes of each space group's standard setting. Each crystal was relaxed beforehand in r²SCAN+rVV10 in VASP. The learned potential PET-MAD ranked its faces and endings, and with D3 chose the arrangement, and but for magnetic metals and some other magnets set the film's thinning and inner displacements and each slab's far face, which DFT holds as they are. r²SCAN+rVV10 in our DFT code (PAW, 480 eV, dipole correction) relaxed up to 6 Å on each side of the interface, and the same atoms of each slab alone, for up to three pairs of endings. The values are those of the pair with the highest work of separation less the cost of its two cuts, which is the potential's less what the bare slabs gain in DFT. Band edges are those of the unstrained bulk crystals in HSE06, plus any spin–orbit shift from r²SCAN in VASP, lined up by the atoms' potentials in each slab's middle, and followed to the interface along any field there.", "check_against_measurements": {"summary": "The valence offsets were compared with published measurements on 103 pairs, whatever face was measured, and the conduction offsets on 40, many of them derived from measured gaps. They were 0.91 and 0.93 eV off (root mean square). Half of the valence offsets were within 0.38 eV, but 19 missed by over 1 eV, and the worst by 3.9 eV. Sorted afterwards, those with a face that is said to be made neutral by a partly filled plane, or with a warning of a field, did no better than predicting no change, and those with a gap of over 6 eV were about 1.2 eV off. The work and the dipole are unchecked. About a fifth of the library was added after this comparison: most of its magnets, ordered alloys and semimetals, every crystal of over 24 atoms, and those with Pr, Nd or a noble gas.", "properties": {"valence offset": {"bar": "missed, with a mean error in a change of 0.92 eV, against a bar of 0.35 and 1.76 for predicting no change", "least_change_taken_as_resolved": "0.95 eV"}, "conduction offset": {"bar": "missed, with a mean error in a change of 0.70 eV, against a bar of 0.35 and 1.42 for predicting no change", "least_change_taken_as_resolved": "0.95 eV"}}}, "warnings": ["Nothing tests how far the two crystals would react in time, or whether this interface could be grown. Other faces, endings or oxygen contents can give very different values."], "caution": "Some of these results are doubtful; see the notes after them.", "substrate": {"formula": "SrIn2P2", "space_group": "P6_3/mmc", "lattice_lengths_A": [4.108, 4.108, 17.88], "face": "(0001)", "cells_in_the_ending": 1, "outer_planes_before_relaxing": "In, P at 1.1 Å", "on_the_relaxed_bare_face": "each element's outermost atom lies at a depth of 0.0 Å for In, 1.1 Å for P and 3.1 Å for Sr", "hse06_gap_eV": 1.0, "r2scan_rvv10_gap_without_spin_orbit_coupling_eV": 0.78, "spin_orbit_coupling_included": true, "bare_ionisation_energy_eV": 4.52, "bare_electron_affinity_eV": 3.52}, "film": {"formula": "La2O3", "space_group": "P-3m1", "lattice_lengths_A": [3.924, 3.924, 6.077], "face": "(0001)", "cells_in_the_ending": 1, "outer_planes_before_relaxing": "O, La at 0.7 Å, O at 2.1 Å", "on_the_relaxed_bare_face": "each element's outermost atom lies at a depth of 0.0 Å for O and 0.5 Å for La", "note": "The lattice lengths are the unstrained crystal's, and the bare levels the strained film's.", "hse06_gap_eV": 5.27, "r2scan_rvv10_gap_without_spin_orbit_coupling_eV": 4.18, "spin_orbit_coupling_included": true, "bare_ionisation_energy_eV": 5.89, "bare_electron_affinity_eV": 0.61}, "fit": "1 cell of La₂O₃(0001) on 1 of SrIn₂P₂(0001), with [1-210] along [11-20], in 14.6 Å² and 30 atoms; the film is strained by +4.7% and +4.7% in the plane and −6.4% along its normal", "values": {"valence_offset_eV": -3.72, "conduction_offset_eV": 0.56, "work_of_separation_J_per_m2": 0.5, "shortest_distance_across_A": 2.17, "interface_dipole_eV": -2.35, "alignment": "straddling (type I), with the lower conduction edge in SrIn₂P₂ and the higher valence edge in SrIn₂P₂"}, "standard_errors": {"valence_offset_eV": 0.11, "conduction_offset_eV": 0.11, "interface_dipole_eV": 0.11}, "definitions": {"valence_offset_eV": "The film's valence edge less the substrate's.", "conduction_offset_eV": "The film's conduction edge less the substrate's.", "work_of_separation_J_per_m2": "The energy to part the interface into two relaxed slabs, with the film still strained.", "shortest_distance_across_A": "The shortest distance between an atom of the substrate and one of the film.", "interface_dipole_eV": "How far joining raises the film's levels against the substrate's, from where a common vacuum level puts them.", "standard_errors": "Rough allowances for tied endings, a field in a slab, charge in r²SCAN's bands or a semimetal's gap on the k-mesh. They aren't statistical, and leave out the method's own error."}, "search": ["the learned potential PET-MAD, with D3's dispersion, relaxed 32 placings, and has a work of separation of 1.12 J/m² for this one", "SrIn₂P₂ ends, before relaxing and in one cell of its face, in In, P at 1.1 Å", "La₂O₃ ends, before relaxing and in one cell of its face, in O, La at 0.7 Å, O at 2.1 Å"], "other_endings": [], "bonding": "shortest distance across 2.17 Å (O–In, the film's atom first); contacts within 1.17 times their covalent radii and 0.7 Å of both atoms' shortest: O–In 6.8 per nm² at 2.17 Å, La–P 6.8 per nm² at 3.28 Å", "structure": {"cell_A": [[4.108, 0.0, 0.0], [-2.054, 3.557, 0.0], [0.0, 0.0, 56.0]], "symbols": "In P Sr P In In P Sr P In In P Sr P In O La O La O O La O La O O La O La O", "substrate_atoms": 15, "positions_from_the_learned_potential_A": [[2.05, 1.19, 7.27], [0.0, 2.37, 8.48], [0.0, 0.0, 10.4], [2.05, 1.19, 12.39], [0.0, 2.37, 13.52], [0.0, 2.37, 16.3], [2.05, 1.19, 17.44], [0.0, 0.0, 19.38], [0.0, 2.37, 21.33], [2.05, 1.19, 22.46], [2.05, 1.19, 25.24], [0.0, 2.37, 26.38], [2.05, 3.56, 28.18], [2.05, 1.18, 30.36], [-0.0, 2.37, 31.3], [2.08, 1.17, 48.73], [0.03, 2.35, 48.24], [-2.03, 3.55, 46.81], [2.08, 1.16, 45.47], [0.03, 2.35, 44.88], [2.08, 1.17, 43.11], [0.03, 2.35, 42.53], [-2.03, 3.54, 41.15], [2.08, 1.17, 39.77], [0.03, 2.35, 39.19], [2.08, 1.17, 37.28], [0.02, 2.35, 36.88], [-2.03, 3.55, 35.32], [2.07, 1.17, 34.19], [0.02, 2.36, 33.43]], "relaxed_positions_A": [[2.05, 1.19, 7.27], [0.0, 2.37, 8.48], [0.0, 0.0, 10.4], [2.05, 1.19, 12.39], [0.0, 2.37, 13.52], [0.0, 2.37, 16.3], [2.05, 1.19, 17.44], [0.0, 0.0, 19.38], [0.0, 2.37, 21.33], [2.05, 1.19, 22.46], [2.05, 1.19, 25.24], [0.0, 2.37, 26.38], [2.05, 3.56, 28.27], [2.05, 1.19, 30.34], [-0.01, 2.38, 30.97], [2.07, 1.18, 48.25], [0.01, 2.36, 47.75], [-2.05, 3.56, 46.33], [2.06, 1.18, 44.98], [0.01, 2.37, 44.39], [2.06, 1.18, 42.63], [0.01, 2.37, 42.04], [-2.05, 3.55, 40.67], [2.06, 1.18, 39.29], [0.01, 2.37, 38.71], [2.06, 1.18, 36.9], [0.01, 2.37, 36.35], [-2.05, 3.55, 34.95], [2.06, 1.19, 33.62], [0.0, 2.37, 33.13]], "largest_force_eV_per_A": 0.052}, "notes_on_the_results": {"warnings": ["The slab of SrIn₂P₂ carries a field, by which its levels are put 0.74 eV lower at the interface than in its middle. The values are less sure for that.", "Alone, the slab of SrIn₂P₂ has states deep in its gap, as a face that isn't fully reconstructed does. Its bare levels, the dipole and the work may therefore be far from a real surface's, and so may the line-up where the crystals hardly bond.", "In the slab of La₂O₃, the elements' potentials have shifted from the bulk's by amounts that differ by 0.35 eV, and their mean places its edges.", "The joined cell has next to no gap in r²SCAN, so the offsets depend on how the states there are filled."]}, "run_times": ["structure search with the learned potential PET-MAD and D3 (30 atoms): 80 s on 16 vCPUs (AMD EPYC).", "r²SCAN+rVV10 potentials and edges of a bulk crystal in our DFT code, 2 runs (5 to 10 atoms): 6 to 7 s each on 16 vCPUs (AMD EPYC, Intel Xeon).", "HSE06 band edges of a bulk crystal in our DFT code, 2 runs (5 to 10 atoms): 7 s each on 16 vCPUs (AMD EPYC).", "r²SCAN+rVV10 relaxation of a slab in our DFT code, 3 runs (15 to 30 atoms): 50 to 359 s each on 16 vCPUs (Intel Xeon).", "r²SCAN+rVV10 single point of a slab in our DFT code, 3 runs (15 to 30 atoms): 14 to 57 s each on 16 vCPUs (Intel Xeon)."]}